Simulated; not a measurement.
{"formula": "RbCdGeP2", "space_group": "P-1", "property": "Bader charges", "method": {"name": "r²SCAN+rVV10, with Bader's analysis of the density", "program": "our DFT code", "known_error": "In our tests on over 100 crystals, our DFT code's and VASP's mean charges of an element differed by 0.01 e in the median, and by about 0.3 e at most, in perchlorates, where our DFT code's match a calculation with all the electrons."}, "notes": ["Sites are numbered by element in the order of the structure's list, and are given only where an element's atoms differ by 0.05 e or more.", "A Bader charge is not an oxidation state: in a salt it's usually smaller, and in an alloy it also counts how the atoms share the space.", "Our own script averages the atoms' charges, and gives any maximum of the density on a bond between two like atoms of a non-metal or metalloid to those atoms.", "The remaining notes are on the crystal's structure and ground state.", "The gap in r²SCAN+rVV10 is typically 20 to 30% too narrow, by our tests."], "structure": {"cell": {"a": 8.13, "b": 8.309, "c": 8.505, "alpha": 70.54, "beta": 75.58, "gamma": 73.44}, "sites": [["Rb", "2i", 0.0473, 0.2335, 0.1798], ["Rb", "2i", 0.0575, 0.1957, 0.6909], ["Cd", "2i", 0.4664, 0.8183, 0.6697], ["Cd", "2i", 0.4939, 0.8997, 0.1908], ["Ge", "2i", 0.3438, 0.5509, 0.5257], ["Ge", "2i", 0.457, 0.5883, 0.1001], ["P", "2i", 0.2687, 0.4479, 0.3308], ["P", "2i", 0.2683, 0.8591, 0.4639], ["P", "2i", 0.287, 0.4056, 0.8144], ["P", "2i", 0.3102, 0.8695, 0.9637]], "relaxed_in": "r²SCAN+rVV10", "starting_structure": "a guess, made by putting other elements into another crystal's structure, and relaxing or resizing it with learned potentials"}, "values": {"mean_charges_e": {"Rb": 0.79, "Cd": 0.52, "Ge": 0.5, "P": -0.9}, "charges_of_unlike_sites_e": {"P1": -0.85, "P2": -0.92, "P3": -0.89, "P4": -0.96}, "mean_basin_volumes_Å3": {"Rb": 27.8, "Cd": 21.2, "Ge": 17.2, "P": 30.9}}, "ground_state": {"method": "r²SCAN+rVV10", "program": "our DFT code", "energy_above_hull_meV_per_atom": 0, "magnetic_order": "none"}, "run_times": {"this_property": ["Our DFT code, r²SCAN+rVV10 single point with Bader charges (20 atoms, 80 k-points): 33 s on 16 vCPUs (Intel Xeon)."]}}